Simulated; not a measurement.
{"material": "P-3m1 NiTe₂(0001) on P4₂/nmc Zn₃P₂(101)", "family": "metals on semiconductors and insulators", "design": {"substrate": "Zn3P2", "film": "NiTe2", "fit": 1}, "method": "One abrupt interface between two stoichiometric slabs in vacuum, at 0 K, with the film strained to the substrate. Indices are on the axes of each space group's standard setting. Each crystal was relaxed beforehand in r²SCAN+rVV10 in VASP. The learned potential PET-MAD ranked its faces and endings, and with D3 chose the arrangement, and but for magnetic metals and some other magnets set the film's thinning and inner displacements and each slab's far face, which DFT holds as they are. r²SCAN+rVV10 in our DFT code (PAW, 480 eV, dipole correction) relaxed up to 6 Å on each side of the interface, and the same atoms of each slab alone, for up to three pairs of endings. The values are those of the pair with the highest work of separation less the cost of its two cuts, which is the potential's less what the bare slabs gain in DFT. Band edges are those of the unstrained bulk crystals in HSE06, plus any spin–orbit shift from r²SCAN in VASP, lined up by the atoms' potentials in each slab's middle, and followed to the interface along any field there.", "check_against_measurements": {"summary": "The barriers were compared with published measurements on 249 pairs, whatever face was measured and with a pair's two barriers related by its measured gap, and were 0.45 eV off for electrons and 0.53 for holes (root mean square), with the largest misses on wide gaps. Their differences between two substrates under one metal beat predicting none, though for electrons only narrowly without the gaps of over 5 eV, but those between two metals on one substrate didn't: they were 0.44 eV off against 0.38, though 70% of those measured at 0.2 eV or more had the right sign. The works were compared with those of 62 pairs, mostly from liquid drops on ceramics or glass and then raised by 28% (the median by which the solid metals' calculated surface energies exceed their liquids' measured surface tensions), and were 0.76 J/m² too high on average, most of all on nitrides, SiC and diamond, and their differences were worse than predicting none (1.04 against 0.54 J/m²). The dipole is unchecked. Where two metals' barriers were calculated to differ by 0.65 eV or more, the measured difference was typically a third of that, so a ranking of metals is the calculation's, and may not hold in real contacts. The 25 electron barriers that were calculated at 0.6 eV or less, with 1.5 eV or more for holes, were 0.5 eV too low on average. About a fifth of the library was added after this comparison: most of its magnets, ordered alloys and semimetals, every crystal of over 24 atoms, and those with Pr, Nd or a noble gas. Eleven electron barriers with those metals, seven of them Cr's, were then 0.77 eV off, or 0.43 without Cr on BN, which was 2.2 eV too low. Three more were stopped unfinished.", "properties": {"electron barrier": {"bar": "missed, with an error in a change of substrate of 0.63 eV, against a bar of 0.40 and 1.31 for predicting no change", "least_change_taken_as_resolved": "0.65 eV"}, "hole barrier": {"bar": "missed, with an error in a change of substrate of 0.80 eV, against a bar of 0.40 and 1.71 for predicting no change", "least_change_taken_as_resolved": "0.8 eV"}}, "failed": {"a barrier's change between two metals on one substrate": "an error of 0.44 eV, against a bar of 0.40 and 0.38 for predicting no change", "work of separation": "an error in a change of 1.04 J/m², against a bar of 0.45 and 0.54 for predicting no change"}}, "known_limit": "Against measurements of liquid metals on crystals with a gap, this method's works of separation did worse than predicting no change. They are those of ideal, clean faces, and can be many times the measured ones, above all on diamond, SiC and nitrides.", "warnings": ["Only those faces of Zn₃P₂ that have small cells were tried, so it may have one of lower energy.", "Nothing tests how far the two crystals would react in time, or whether this interface could be grown. Other faces, endings or oxygen contents can give very different values."], "caution": "Some of these results are doubtful; see the notes after them.", "substrate": {"formula": "Zn3P2", "space_group": "P4_2/nmc", "lattice_lengths_A": [7.996, 7.996, 11.306], "face": "(101)", "cells_in_the_ending": 1, "outer_planes_before_relaxing": "Zn₃, Zn₄ at 0.4 Å, P₈ at 1.0 Å, Zn₅ at 1.9 Å", "on_the_relaxed_bare_face": "each element's outermost atom lies at a depth of 0.0 Å for Zn and 0.4 Å for P", "hse06_gap_eV": 1.17, "r2scan_rvv10_gap_without_spin_orbit_coupling_eV": 0.67, "spin_orbit_coupling_included": true, "bare_ionisation_energy_eV": 4.78, "bare_electron_affinity_eV": 3.61}, "film": {"formula": "NiTe2", "space_group": "P-3m1", "lattice_lengths_A": [3.849, 3.849, 5.288], "face": "(0001)", "cells_in_the_ending": 1, "outer_planes_before_relaxing": "Te, Ni at 1.3 Å, Te at 2.6 Å", "on_the_relaxed_bare_face": "each element's outermost atom lies at a depth of 0.0 Å for Te and 1.3 Å for Ni", "note": "The lattice lengths are the unstrained crystal's, and the bare levels the strained film's.", "bare_work_function_eV": 4.73}, "fit": "8 cells of NiTe₂(0001) on 1 of Zn₃P₂(101), with [11-20] along [010], in 110.7 Å² and 232 atoms; the film is strained by +3.9% and +3.9% in the plane and −5.3% along its normal", "values": {"electron_barrier_eV": 1.0, "hole_barrier_eV": 0.17, "work_of_separation_J_per_m2": 0.62, "shortest_distance_across_A": 2.65, "interface_dipole_eV": 0.12}, "standard_errors": {"electron_barrier_eV": 0.2, "hole_barrier_eV": 0.2, "interface_dipole_eV": 0.22}, "definitions": {"electron_barrier_eV": "The substrate's conduction edge less the Fermi level.", "hole_barrier_eV": "The Fermi level less the substrate's valence edge.", "work_of_separation_J_per_m2": "The energy to part the interface into two relaxed slabs, with the film still strained.", "shortest_distance_across_A": "The shortest distance between an atom of the substrate and one of the film.", "interface_dipole_eV": "How far joining raises the film's levels against the substrate's, from where a common vacuum level puts them.", "standard_errors": "Rough allowances for tied endings, a field in a slab, charge in r²SCAN's bands or a semimetal's gap on the k-mesh. They aren't statistical, and leave out the method's own error."}, "search": ["the learned potential PET-MAD, with D3's dispersion, relaxed 32 placings of 2 pairs of endings, and has a work of separation of 0.78 J/m² for this one", "Zn₃P₂ ends, before relaxing and in one cell of its face, in Zn₃, Zn₄ at 0.4 Å, P₈ at 1.0 Å, Zn₅ at 1.9 Å", "NiTe₂ ends, before relaxing and in one cell of its face, in Te, Ni at 1.3 Å, Te at 2.6 Å"], "other_endings": ["in the same DFT with Zn₃P₂ ending in Zn₅, P₈ at 1.0 Å, Zn₄ at 1.6 Å, Zn₃ at 1.9 Å, which ranks 0.01 J/m² behind: electron barrier 1.06 eV, hole barrier 0.11 eV, dipole +0.28 eV and work of separation 0.62 J/m², with a bare ionisation energy of 4.55 eV for Zn₃P₂ and Te–Zn nearest across (its joined cell's furthest atom, of Zn, moved 0.91 Å; less sure, for charge in r²SCAN's own bands)", "another pair of endings ties with the first, in this ranking or in the potential's alone, so its values could have come first"], "bonding": "shortest distance across 2.65 Å (Te–Zn, the film's atom first); contacts within 1.17 times their covalent radii and 0.7 Å of both atoms' shortest: Te–Zn 6.3 per nm² at 2.65–2.80 Å", "structure": {"cell_A": [[7.996, 0.0, 0.0], [0.0, 13.848, 0.0], [0.0, 0.0, 53.76]], "symbols": "Zn Zn Zn Zn Zn Zn Zn P P P P P P P P Zn Zn Zn Zn Zn Zn Zn Zn Zn Zn P P P P P P P P Zn Zn Zn Zn Zn Zn Zn Zn Zn Zn Zn Zn Zn Zn P P P P P P P P Zn Zn Zn Zn Zn Zn Zn Zn Zn Zn P P P P P P P P Zn Zn Zn Zn Zn Zn Zn Zn Zn Zn Zn Zn Zn Zn P P P P P P P P Zn Zn Zn Zn Zn Zn Zn Zn Zn Zn P P P P P P P P Zn Zn Zn Zn Zn Zn Zn Zn Zn Zn Zn Zn Zn Zn P P P P P P P P Zn Zn Zn Zn Zn Zn Zn Zn Zn Zn P P P P P P P P Zn Zn Zn Zn Zn Zn Zn Te Ni Te Te Ni Te Te Ni Te Te Ni Te Te Ni Te Te Ni Te Te Ni Te Te Ni Te Te Ni Te Te Ni Te Te Ni Te Te Ni Te Te Ni Te Te Ni Te Te Ni Te Te Ni Te Te Ni Te Te Ni Te Te Ni Te Te Ni Te Te Ni Te Te Ni Te Te Ni Te Te Ni Te", "substrate_atoms": 160, "positions_from_the_learned_potential_A": [[3.99, 0.08, 7.21], [2.08, 3.5, 7.43], [5.92, 3.5, 7.44], [5.96, 10.29, 7.58], [2.04, 10.29, 7.58], [7.99, 7.03, 7.56], [3.99, 6.86, 7.63], [7.99, 9.31, 7.77], [1.93, 5.78, 7.76], [2.08, 12.67, 7.69], [5.91, 12.67, 7.68], [6.05, 5.79, 7.76], [7.99, 2.3, 7.61], [4.0, 9.17, 7.79], [4.0, 2.3, 7.64], [7.99, 12.01, 8.75], [0.01, 4.31, 8.89], [6.54, 0.8, 8.84], [1.45, 0.81, 8.85], [4.0, 11.92, 8.96], [7.99, 9.01, 10.1], [4.0, 2.48, 10.01], [5.74, 5.92, 10.13], [2.25, 5.92, 10.12], [4.0, 8.91, 10.14], [7.99, 4.65, 11.13], [3.99, 4.6, 11.04], [8.0, 11.59, 11.06], [2.04, 1.19, 11.09], [1.96, 8.09, 11.12], [6.03, 8.09, 11.12], [5.96, 1.19, 11.09], [4.0, 11.5, 11.22], [0.0, 0.03, 11.64], [4.0, 13.8, 11.66], [6.02, 10.58, 11.76], [1.97, 10.58, 11.76], [1.74, 3.37, 11.96], [6.26, 3.37, 11.96], [0.0, 6.74, 12.06], [4.0, 4.8, 13.37], [2.26, 8.16, 13.47], [5.74, 8.16, 13.47], [5.97, 0.95, 13.67], [2.02, 0.95, 13.67], [0.0, 11.6, 13.81], [4.0, 11.52, 13.86], [0.0, 0.04, 14.32], [1.97, 10.37, 14.32], [2.03, 3.44, 14.32], [5.97, 3.44, 14.32], [6.03, 10.37, 14.32], [0.0, 6.89, 14.37], [4.0, 13.81, 14.37], [4.0, 6.88, 14.38], [0.0, 2.63, 15.26], [0.0, 9.02, 15.28], [6.26, 5.6, 15.28], [1.74, 5.6, 15.28], [4.0, 2.54, 15.31], [0.0, 13.61, 16.64], [5.74, 10.55, 16.68], [2.26, 10.55, 16.68], [4.0, 7.14, 16.68], [4.0, 13.53, 16.7], [0.0, 9.27, 17.58], [4.0, 9.26, 17.59], [0.0, 2.34, 17.59], [2.03, 5.79, 17.64], [1.97, 12.71, 17.64], [6.03, 12.71, 17.64], [5.97, 5.79, 17.64], [4.0, 2.26, 17.64], [0.0, 4.63, 18.1], [4.0, 4.55, 18.15], [6.02, 1.35, 18.29], [1.97, 1.35, 18.29], [1.74, 7.99, 18.49], [6.26, 7.99, 18.49], [0.0, 11.36, 18.59], [4.0, 9.41, 19.9], [2.26, 12.78, 20.0], [5.74, 12.78, 20.0], [5.97, 5.57, 20.2], [2.02, 5.57, 20.2], [0.0, 2.37, 20.33], [4.0, 2.29, 20.39], [0.0, 4.66, 20.85], [1.97, 1.14, 20.85], [2.03, 8.06, 20.85], [5.97, 8.06, 20.85], [6.03, 1.14, 20.85], [0.0, 11.51, 20.9], [4.0, 4.58, 20.9], [4.0, 11.5, 20.91], [0.0, 7.24, 21.79], [0.0, 13.63, 21.81], [6.26, 10.22, 21.81], [1.74, 10.22, 21.81], [4.0, 7.16, 21.84], [0.0, 4.38, 23.17], [4.0, 11.75, 23.21], [5.74, 1.32, 23.2], [2.26, 1.32, 23.2], [4.0, 4.3, 23.23], [0.0, 0.04, 24.11], [4.0, 0.03, 24.12], [0.0, 6.95, 24.12], [2.03, 10.4, 24.17], [1.97, 3.48, 24.17], [6.03, 3.48, 24.17], [5.97, 10.4, 24.17], [4.0, 6.88, 24.17], [0.0, 9.25, 24.62], [4.0, 9.17, 24.68], [6.02, 5.97, 24.82], [1.97, 5.97, 24.82], [1.74, 12.61, 25.02], [6.26, 12.61, 25.02], [0.0, 2.12, 25.12], [4.0, 0.18, 26.43], [2.26, 3.55, 26.53], [5.74, 3.55, 26.53], [5.93, 10.27, 26.78], [2.05, 10.27, 26.78], [7.98, 7.0, 26.9], [4.0, 6.92, 26.89], [7.99, 9.32, 27.22], [1.96, 5.75, 27.38], [2.03, 12.7, 27.36], [5.97, 12.7, 27.36], [6.02, 5.75, 27.39], [7.99, 2.31, 27.41], [3.99, 9.2, 27.42], [3.99, 2.28, 27.41], [0.0, 11.9, 28.36], [0.01, 4.44, 28.38], [6.26, 1.02, 28.36], [1.71, 1.01, 28.37], [4.0, 11.87, 28.41], [7.98, 8.98, 29.52], [5.58, 6.0, 29.74], [2.48, 6.04, 29.7], [3.98, 2.56, 29.71], [4.0, 8.97, 29.79], [7.98, 4.67, 30.69], [3.98, 4.63, 30.87], [0.01, 11.55, 30.65], [2.03, 1.13, 30.68], [1.91, 8.12, 30.65], [6.08, 8.12, 30.67], [5.95, 1.13, 30.68], [4.0, 11.48, 30.68], [7.99, 0.01, 31.17], [3.99, 13.78, 31.21], [6.03, 10.49, 31.25], [1.98, 10.49, 31.25], [1.85, 3.4, 31.28], [6.12, 3.39, 31.29], [0.01, 6.88, 31.4], [6.0, 8.06, 46.55], [4.0, 9.22, 45.3], [4.0, 6.91, 44.08], [6.0, 8.06, 41.48], [4.0, 9.22, 40.24], [4.0, 6.91, 39.0], [5.97, 8.05, 36.43], [4.0, 9.19, 35.17], [4.0, 6.9, 33.92], [4.0, 4.6, 46.55], [2.0, 5.76, 45.3], [2.0, 3.45, 44.08], [4.0, 4.6, 41.48], [2.0, 5.76, 40.24], [2.0, 3.45, 39.0], [4.0, 4.61, 36.43], [2.02, 5.75, 35.18], [1.99, 3.44, 33.99], [2.0, 8.06, 46.55], [8.0, 9.22, 45.3], [8.0, 6.91, 44.08], [2.0, 8.06, 41.48], [7.99, 9.22, 40.24], [7.99, 6.91, 39.0], [2.03, 8.05, 36.43], [8.0, 9.21, 35.19], [7.99, 6.91, 34.03], [7.99, 4.6, 46.55], [6.0, 5.76, 45.3], [6.0, 3.45, 44.08], [8.0, 4.6, 41.48], [5.99, 5.76, 40.24], [6.0, 3.45, 39.0], [7.99, 4.59, 36.47], [5.97, 5.75, 35.18], [6.0, 3.44, 33.99], [6.0, 1.14, 46.55], [4.0, 2.29, 45.3], [4.0, 13.84, 44.08], [6.0, 1.14, 41.48], [4.0, 2.3, 40.24], [4.0, 13.83, 39.0], [5.99, 1.13, 36.44], [3.99, 2.28, 35.17], [4.0, 13.81, 33.97], [4.0, 11.53, 46.55], [2.0, 12.68, 45.3], [2.0, 10.38, 44.08], [4.0, 11.53, 41.48], [2.0, 12.68, 40.24], [2.0, 10.37, 39.0], [4.0, 11.52, 36.44], [2.0, 12.67, 35.17], [2.0, 10.36, 33.97], [2.0, 1.14, 46.55], [8.0, 2.29, 45.3], [8.0, 13.84, 44.08], [2.0, 1.14, 41.48], [7.99, 2.3, 40.24], [7.99, 13.83, 39.0], [2.0, 1.13, 36.44], [7.99, 2.28, 35.19], [7.99, 13.83, 33.95], [7.99, 11.53, 46.55], [6.0, 12.68, 45.3], [6.0, 10.38, 44.08], [8.0, 11.53, 41.48], [5.99, 12.68, 40.24], [6.0, 10.37, 39.0], [7.99, 11.52, 36.44], [6.0, 12.67, 35.17], [6.0, 10.36, 33.97]], "relaxed_positions_A": [[3.99, 0.08, 7.21], [2.08, 3.5, 7.43], [5.92, 3.5, 7.44], [5.96, 10.29, 7.58], [2.04, 10.29, 7.58], [7.99, 7.03, 7.56], [3.99, 6.86, 7.63], [7.99, 9.31, 7.77], [1.93, 5.78, 7.76], [2.08, 12.67, 7.69], [5.91, 12.67, 7.68], [6.05, 5.79, 7.76], [7.99, 2.3, 7.61], [4.0, 9.17, 7.79], [4.0, 2.3, 7.64], [7.99, 12.01, 8.75], [0.01, 4.31, 8.89], [6.54, 0.8, 8.84], [1.45, 0.81, 8.85], [4.0, 11.92, 8.96], [7.99, 9.01, 10.1], [4.0, 2.48, 10.01], [5.74, 5.92, 10.13], [2.25, 5.92, 10.12], [4.0, 8.91, 10.14], [7.99, 4.65, 11.13], [3.99, 4.6, 11.04], [8.0, 11.59, 11.06], [2.04, 1.19, 11.09], [1.96, 8.09, 11.12], [6.03, 8.09, 11.12], [5.96, 1.19, 11.09], [4.0, 11.5, 11.22], [0.0, 0.03, 11.64], [4.0, 13.8, 11.66], [6.02, 10.58, 11.76], [1.97, 10.58, 11.76], [1.74, 3.37, 11.96], [6.26, 3.37, 11.96], [0.0, 6.74, 12.06], [4.0, 4.8, 13.37], [2.26, 8.16, 13.47], [5.74, 8.16, 13.47], [5.97, 0.95, 13.67], [2.02, 0.95, 13.67], [0.0, 11.6, 13.81], [4.0, 11.52, 13.86], [0.0, 0.04, 14.32], [1.97, 10.37, 14.32], [2.03, 3.44, 14.32], [5.97, 3.44, 14.32], [6.03, 10.37, 14.32], [0.0, 6.89, 14.37], [4.0, 13.81, 14.37], [4.0, 6.88, 14.38], [0.0, 2.63, 15.26], [0.0, 9.02, 15.28], [6.26, 5.6, 15.28], [1.74, 5.6, 15.28], [4.0, 2.54, 15.31], [0.0, 13.61, 16.64], [5.74, 10.55, 16.68], [2.26, 10.55, 16.68], [4.0, 7.14, 16.68], [4.0, 13.53, 16.7], [0.0, 9.27, 17.58], [4.0, 9.26, 17.59], [0.0, 2.34, 17.59], [2.03, 5.79, 17.64], [1.97, 12.71, 17.64], [6.03, 12.71, 17.64], [5.97, 5.79, 17.64], [4.0, 2.26, 17.64], [0.0, 4.63, 18.1], [4.0, 4.55, 18.15], [6.02, 1.35, 18.29], [1.97, 1.35, 18.29], [1.74, 7.99, 18.49], [6.26, 7.99, 18.49], [0.0, 11.36, 18.59], [4.0, 9.41, 19.9], [2.26, 12.78, 20.0], [5.74, 12.78, 20.0], [5.97, 5.57, 20.2], [2.02, 5.57, 20.2], [0.0, 2.37, 20.33], [4.0, 2.29, 20.39], [0.0, 4.66, 20.85], [1.97, 1.14, 20.85], [2.03, 8.06, 20.85], [5.97, 8.06, 20.85], [6.03, 1.14, 20.85], [0.0, 11.51, 20.9], [4.0, 4.58, 20.9], [4.0, 11.5, 20.91], [0.0, 7.24, 21.79], [0.0, 13.63, 21.81], [6.26, 10.22, 21.81], [1.74, 10.22, 21.81], [4.0, 7.16, 21.84], [0.0, 4.38, 23.17], [4.0, 11.75, 23.21], [5.74, 1.32, 23.2], [2.26, 1.32, 23.2], [4.0, 4.3, 23.23], [0.0, 0.04, 24.11], [4.0, 0.03, 24.12], [0.0, 6.95, 24.12], [2.03, 10.4, 24.17], [1.97, 3.48, 24.17], [6.03, 3.48, 24.17], [5.97, 10.4, 24.17], [4.0, 6.88, 24.17], [0.0, 9.25, 24.62], [4.0, 9.17, 24.68], [6.02, 5.97, 24.82], [1.97, 5.97, 24.82], [1.74, 12.61, 25.02], [6.26, 12.61, 25.02], [0.0, 2.12, 25.12], [4.0, 0.18, 26.43], [2.26, 3.55, 26.53], [5.74, 3.55, 26.53], [5.95, 10.24, 26.77], [2.04, 10.24, 26.77], [7.99, 6.98, 26.91], [4.0, 6.93, 26.86], [7.99, 9.28, 27.29], [1.98, 5.75, 27.39], [2.02, 12.7, 27.36], [5.98, 12.7, 27.36], [6.01, 5.75, 27.39], [8.0, 2.31, 27.42], [4.0, 9.2, 27.43], [4.0, 2.28, 27.42], [-0.0, 11.9, 28.37], [0.01, 4.44, 28.36], [6.27, 1.01, 28.37], [1.72, 1.0, 28.38], [4.0, 11.85, 28.39], [7.99, 8.96, 29.6], [5.55, 6.02, 29.72], [2.49, 6.05, 29.7], [3.99, 2.54, 29.71], [4.0, 8.95, 29.79], [7.99, 4.65, 30.67], [3.99, 4.63, 30.87], [0.0, 11.56, 30.67], [2.03, 1.13, 30.69], [1.95, 8.11, 30.73], [6.04, 8.1, 30.73], [5.96, 1.13, 30.69], [4.0, 11.49, 30.67], [7.99, 0.01, 31.16], [4.0, 13.79, 31.18], [6.02, 10.51, 31.21], [1.98, 10.51, 31.21], [1.87, 3.4, 31.25], [6.12, 3.4, 31.25], [0.0, 6.85, 31.37], [6.0, 8.05, 46.52], [4.0, 9.2, 45.27], [4.0, 6.9, 44.06], [6.0, 8.05, 41.46], [4.0, 9.2, 40.22], [4.0, 6.89, 38.98], [5.96, 8.04, 36.45], [4.0, 9.19, 35.15], [4.0, 6.9, 33.89], [4.0, 4.59, 46.52], [2.0, 5.74, 45.27], [2.0, 3.43, 44.06], [4.0, 4.58, 41.46], [2.0, 5.74, 40.22], [2.0, 3.43, 38.98], [4.0, 4.6, 36.46], [2.02, 5.75, 35.17], [1.99, 3.44, 33.98], [2.0, 8.05, 46.52], [8.0, 9.2, 45.27], [8.0, 6.9, 44.06], [2.0, 8.05, 41.46], [7.99, 9.2, 40.22], [7.99, 6.89, 38.98], [2.03, 8.04, 36.45], [8.0, 9.21, 35.17], [8.0, 6.9, 34.02], [8.0, 4.59, 46.52], [6.0, 5.74, 45.27], [6.0, 3.43, 44.06], [8.0, 4.58, 41.46], [6.0, 5.74, 40.22], [6.0, 3.43, 38.98], [8.0, 4.58, 36.49], [5.97, 5.75, 35.17], [6.0, 3.44, 33.98], [6.0, 1.12, 46.52], [4.0, 2.28, 45.27], [4.0, 13.82, 44.06], [6.0, 1.12, 41.46], [4.0, 2.28, 40.22], [4.0, 13.82, 38.98], [6.0, 1.11, 36.48], [4.0, 2.28, 35.17], [4.0, 13.82, 33.97], [4.0, 11.51, 46.52], [2.0, 12.66, 45.27], [2.0, 10.36, 44.06], [4.0, 11.51, 41.46], [2.0, 12.66, 40.22], [2.0, 10.35, 38.98], [4.0, 11.51, 36.47], [2.0, 12.67, 35.18], [2.0, 10.37, 33.96], [2.0, 1.12, 46.52], [8.0, 2.28, 45.27], [8.0, 13.82, 44.06], [2.0, 1.12, 41.46], [7.99, 2.28, 40.22], [7.99, 13.82, 38.98], [2.0, 1.11, 36.48], [8.0, 2.28, 35.19], [8.0, 13.83, 33.96], [8.0, 11.51, 46.52], [6.0, 12.66, 45.27], [6.0, 10.36, 44.06], [8.0, 11.51, 41.46], [6.0, 12.66, 40.22], [6.0, 10.35, 38.98], [8.0, 11.5, 36.48], [6.0, 12.67, 35.18], [6.0, 10.37, 33.96]], "largest_force_eV_per_A": 0.02}, "notes_on_the_results": {"warnings": ["The Fermi level has reached r²SCAN's own valence band, whose carriers hold it back, so the barriers are less sure. The edges are read just behind the relaxed atoms."]}, "run_times": ["structure search with the learned potential PET-MAD and D3 (232 atoms): 346 s on 16 vCPUs (AMD EPYC).", "r²SCAN+rVV10 potentials and edges of a bulk crystal in our DFT code (40 atoms): 21 s on 16 vCPUs (AMD EPYC).", "HSE06 band edges of a bulk crystal in our DFT code (40 atoms): 12 s on 60 vCPUs (AMD EPYC).", "r²SCAN+rVV10 relaxation of a slab in our DFT code, 5 runs (72 to 232 atoms): 135 to 1,568 s each on 16 vCPUs (AMD EPYC, Intel Xeon).", "r²SCAN+rVV10 single point of a slab in our DFT code, 2 runs (232 atoms): 328 to 577 s each on 60 vCPUs (AMD EPYC, Intel Xeon).", "r²SCAN+rVV10 single point of a slab in our DFT code, 3 runs (72 to 160 atoms): 95 to 284 s each on 16 vCPUs (AMD EPYC, Intel Xeon)."]}